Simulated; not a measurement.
{"material": "R-3m Ca₂AsI(10-14) on Fm-3m NaF(100)", "family": "junctions of semiconductors and insulators", "design": {"substrate": "NaF", "film": "Ca2AsI", "fit": 1}, "method": "One abrupt interface between two stoichiometric slabs in vacuum, at 0 K, with the film strained to the substrate. Indices are on the axes of each space group's standard setting. Each crystal was relaxed beforehand in r²SCAN+rVV10 in VASP. The learned potential PET-MAD ranked its faces and endings, and with D3 chose the arrangement, and but for magnetic metals and some other magnets set the film's thinning and inner displacements and each slab's far face, which DFT holds as they are. r²SCAN+rVV10 in our DFT code (PAW, 480 eV, dipole correction) relaxed up to 6 Å on each side of the interface, and the same atoms of each slab alone, for up to three pairs of endings. The values are those of the pair with the highest work of separation less the cost of its two cuts, which is the potential's less what the bare slabs gain in DFT. Band edges are those of the unstrained bulk crystals in HSE06, plus any spin–orbit shift from r²SCAN in VASP, lined up by the atoms' potentials in each slab's middle, and followed to the interface along any field there.", "check_against_measurements": {"summary": "The valence offsets were compared with published measurements on 103 pairs, whatever face was measured, and the conduction offsets on 40, many of them derived from measured gaps. They were 0.91 and 0.93 eV off (root mean square). Half of the valence offsets were within 0.38 eV, but 19 missed by over 1 eV, and the worst by 3.9 eV. Sorted afterwards, those with a face that is said to be made neutral by a partly filled plane, or with a warning of a field, did no better than predicting no change, and those with a gap of over 6 eV were about 1.2 eV off. The work and the dipole are unchecked. About a fifth of the library was added after this comparison: most of its magnets, ordered alloys and semimetals, every crystal of over 24 atoms, and those with Pr, Nd or a noble gas.", "properties": {"valence offset": {"bar": "missed, with a mean error in a change of 0.92 eV, against a bar of 0.35 and 1.76 for predicting no change", "least_change_taken_as_resolved": "0.95 eV"}, "conduction offset": {"bar": "missed, with a mean error in a change of 0.70 eV, against a bar of 0.35 and 1.42 for predicting no change", "least_change_taken_as_resolved": "0.95 eV"}}}, "known_limit": "Our DFT code often warns that a k-mesh, which is shifted off Γ, lacks the crystal's symmetry. For 107 bulk crystals with that warning, the HSE06 gaps were within 0.1 eV of VASP's. Its effect on the slabs is untested.", "warnings": ["Nothing tests how far the two crystals would react in time, or whether this interface could be grown. Other faces, endings or oxygen contents can give very different values."], "substrate": {"formula": "NaF", "space_group": "Fm-3m", "lattice_lengths_A": [4.546, 4.546, 4.546], "face": "(100)", "cells_in_the_ending": 1, "outer_planes_before_relaxing": "NaF, NaF at 2.3 Å", "on_the_relaxed_bare_face": "each element's outermost atom lies at a depth of 0.0 Å for F and 0.0 Å for Na", "hse06_gap_eV": 8.84, "r2scan_rvv10_gap_without_spin_orbit_coupling_eV": 7.39, "spin_orbit_coupling_included": false, "bare_ionisation_energy_eV": 8.34, "bare_electron_affinity_eV": -0.5}, "film": {"formula": "Ca2AsI", "space_group": "R-3m", "lattice_lengths_A": [4.372, 4.372, 22.211], "face": "(10-14)", "cells_in_the_ending": 1, "outer_planes_before_relaxing": "CaAsI, Ca at 0.5 Å", "on_the_relaxed_bare_face": "each element's outermost atom lies at a depth of 0.0 Å for I, 0.0 Å for Ca and 0.0 Å for As", "note": "The lattice lengths are the unstrained crystal's, and the bare levels the strained film's.", "hse06_gap_eV": 2.1, "r2scan_rvv10_gap_without_spin_orbit_coupling_eV": 1.8, "spin_orbit_coupling_included": true, "bare_ionisation_energy_eV": 4.33, "bare_electron_affinity_eV": 2.23}, "fit": "1 cell of Ca₂AsI(10-14) on 4 of NaF(100), with [1-210] along [001], in 41.3 Å² and 88 atoms; the film is strained by +4.0% and +1.5% in the plane and −1.1% along its normal", "values": {"valence_offset_eV": 5.78, "conduction_offset_eV": -0.96, "work_of_separation_J_per_m2": 0.49, "shortest_distance_across_A": 2.33, "interface_dipole_eV": 1.76, "alignment": "straddling (type I), with the lower conduction edge in Ca₂AsI and the higher valence edge in Ca₂AsI"}, "standard_errors": {}, "definitions": {"valence_offset_eV": "The film's valence edge less the substrate's.", "conduction_offset_eV": "The film's conduction edge less the substrate's.", "work_of_separation_J_per_m2": "The energy to part the interface into two relaxed slabs, with the film still strained.", "shortest_distance_across_A": "The shortest distance between an atom of the substrate and one of the film.", "interface_dipole_eV": "How far joining raises the film's levels against the substrate's, from where a common vacuum level puts them."}, "search": ["the learned potential PET-MAD, with D3's dispersion, relaxed 32 placings, and has a work of separation of 0.74 J/m² for this one", "NaF ends, before relaxing and in one cell of its face, in NaF, NaF at 2.3 Å", "Ca₂AsI ends, before relaxing and in one cell of its face, in CaAsI, Ca at 0.5 Å"], "other_endings": [], "bonding": "shortest distance across 2.33 Å (Ca–F, the film's atom first); contacts within 1.17 times their covalent radii and 0.7 Å of both atoms' shortest: Ca–F 4.8 per nm² at 2.33–2.43 Å", "structure": {"cell_A": [[3.214, 3.214, 0.0], [-6.429, 6.429, 0.0], [0.0, 0.0, 48.0]], "symbols": "Na F Na F Na F Na F Na F Na F Na F Na F Na F Na F Na F Na F Na F Na F Na F Na F Na F Na F Na F Na F Na F Na F Na F Na F Na F Na F Na F Na F Na F Na F Na F Na F Ca As I Ca Ca As I Ca Ca As I Ca Ca As I Ca Ca As I Ca Ca As I Ca", "substrate_atoms": 64, "positions_from_the_learned_potential_A": [[-1.61, 4.82, 6.78], [-3.21, 3.21, 6.75], [-3.21, 3.22, 9.06], [-1.6, 4.83, 9.06], [-1.61, 4.82, 11.35], [-3.21, 6.43, 11.35], [-3.21, 3.21, 13.62], [-1.61, 4.82, 13.62], [-1.61, 4.82, 15.9], [-0.0, 3.21, 15.9], [-3.21, 3.22, 18.15], [-1.61, 4.82, 18.19], [-1.61, 4.82, 20.39], [-3.21, 3.22, 20.52], [-3.23, 3.23, 22.83], [-1.61, 4.83, 22.53], [-1.61, 8.03, 6.78], [-3.21, 6.43, 6.75], [-3.21, 6.43, 9.06], [-4.81, 4.83, 9.06], [-1.61, 8.04, 11.35], [3.21, 3.21, 11.35], [-3.21, 6.43, 13.62], [-1.61, 8.04, 13.62], [-1.61, 8.04, 15.9], [-0.0, 6.43, 15.9], [-3.22, 6.43, 18.16], [-4.82, 4.82, 18.21], [-1.61, 8.03, 20.43], [-3.22, 6.44, 20.58], [-3.18, 6.4, 22.93], [-1.61, 8.03, 23.54], [-4.82, 8.03, 6.78], [-6.43, 6.43, 6.75], [-6.42, 6.43, 9.06], [-4.81, 8.04, 9.06], [1.61, 1.61, 11.35], [-0.0, 3.21, 11.35], [0.0, 0.0, 13.62], [1.61, 1.61, 13.62], [1.61, 1.61, 15.9], [-3.21, 6.43, 15.9], [3.21, 3.22, 18.17], [-4.82, 8.03, 18.23], [1.6, 1.61, 20.47], [-3.21, 9.64, 20.58], [-6.41, 6.42, 22.87], [1.61, 1.61, 22.69], [1.61, 4.82, 6.78], [0.0, 3.21, 6.75], [0.01, 3.22, 9.06], [-1.6, 1.61, 9.06], [-1.61, 1.61, 11.35], [-0.0, 6.43, 11.35], [0.0, 3.21, 13.62], [1.61, 4.82, 13.62], [1.61, 4.82, 15.9], [3.21, 3.21, 15.9], [0.0, 3.21, 18.16], [-1.6, 1.61, 18.21], [1.61, 4.82, 20.43], [0.01, 3.21, 20.55], [-0.04, 3.26, 22.87], [1.61, 4.81, 23.42], [-4.06, 7.26, 41.21], [-1.19, 7.61, 41.21], [-1.11, 1.12, 41.25], [-1.46, 4.65, 40.98], [-0.99, 7.4, 38.31], [-1.25, 4.45, 38.12], [-4.46, 7.68, 38.06], [1.7, 4.72, 37.94], [-1.07, 4.28, 35.24], [1.87, 4.54, 35.03], [-1.34, 7.75, 35.03], [-4.82, 8.02, 34.82], [2.06, 4.35, 32.14], [-4.63, 7.83, 31.94], [-1.41, 4.62, 31.93], [-1.68, 8.09, 31.72], [-4.46, 7.66, 29.05], [-1.52, 7.94, 28.83], [1.69, 4.73, 28.9], [-1.79, 4.99, 28.62], [-1.31, 7.73, 25.84], [-1.54, 4.74, 25.75], [1.58, 1.62, 25.89], [1.36, 5.06, 25.66]], "relaxed_positions_A": [[-1.61, 4.82, 6.78], [-3.21, 3.21, 6.75], [-3.21, 3.22, 9.06], [-1.6, 4.83, 9.06], [-1.61, 4.82, 11.35], [-3.21, 6.43, 11.35], [-3.21, 3.21, 13.62], [-1.61, 4.82, 13.62], [-1.61, 4.82, 15.9], [0.0, 3.21, 15.9], [-3.21, 3.21, 18.18], [-1.61, 4.82, 18.15], [-1.61, 4.83, 20.38], [-3.22, 3.22, 20.48], [-3.23, 3.23, 22.91], [-1.62, 4.84, 22.48], [-1.61, 8.03, 6.78], [-3.21, 6.43, 6.75], [-3.21, 6.43, 9.06], [-4.81, 4.83, 9.06], [-1.61, 8.04, 11.35], [3.21, 3.21, 11.35], [-3.21, 6.43, 13.62], [-1.61, 8.04, 13.62], [-1.61, 8.04, 15.9], [0.0, 6.43, 15.9], [-3.22, 6.43, 18.19], [-4.82, 4.82, 18.2], [-1.61, 8.03, 20.49], [-3.22, 6.44, 20.51], [-3.17, 6.38, 23.02], [-1.62, 8.05, 23.48], [-4.82, 8.03, 6.78], [-6.43, 6.43, 6.75], [-6.42, 6.43, 9.06], [-4.81, 8.04, 9.06], [1.61, 1.61, 11.35], [0.0, 3.21, 11.35], [0.0, 0.0, 13.62], [1.61, 1.61, 13.62], [1.61, 1.61, 15.9], [-3.21, 6.43, 15.9], [3.21, 3.21, 18.21], [-4.82, 8.04, 18.19], [1.61, 1.61, 20.48], [-3.21, 9.64, 20.54], [-6.42, 6.41, 22.93], [1.61, 1.6, 22.64], [1.61, 4.82, 6.78], [0.0, 3.21, 6.75], [0.01, 3.22, 9.06], [-1.6, 1.61, 9.06], [-1.61, 1.61, 11.35], [0.0, 6.43, 11.35], [0.0, 3.21, 13.62], [1.61, 4.82, 13.62], [1.61, 4.82, 15.9], [3.21, 3.21, 15.9], [0.0, 3.21, 18.2], [-1.61, 1.61, 18.2], [1.6, 4.82, 20.5], [0.0, 3.21, 20.51], [-0.05, 3.27, 22.94], [1.63, 4.8, 23.39], [-4.05, 7.26, 41.18], [-1.19, 7.61, 41.18], [-1.1, 1.12, 41.23], [-1.46, 4.66, 40.95], [-0.98, 7.4, 38.28], [-1.25, 4.45, 38.09], [-4.46, 7.68, 38.03], [1.7, 4.72, 37.91], [-1.07, 4.28, 35.21], [1.88, 4.54, 35.0], [-1.33, 7.75, 35.0], [-4.81, 8.02, 34.79], [2.07, 4.35, 32.12], [-4.63, 7.83, 31.91], [-1.41, 4.62, 31.91], [-1.68, 8.09, 31.7], [-4.44, 7.64, 29.04], [-1.5, 7.92, 28.8], [1.71, 4.71, 28.87], [-1.78, 4.99, 28.6], [-1.31, 7.73, 25.87], [-1.55, 4.76, 25.68], [1.59, 1.62, 25.83], [1.36, 5.07, 25.69]], "largest_force_eV_per_A": 0.006}, "run_times": ["structure search with the learned potential PET-MAD and D3 (88 atoms): 158 s on 16 vCPUs (AMD EPYC).", "r²SCAN+rVV10 potentials and edges of a bulk crystal in our DFT code, 2 runs (2 to 4 atoms): 4 to 8 s each on 16 vCPUs (AMD EPYC).", "HSE06 band edges of a bulk crystal in our DFT code, 2 runs (2 to 4 atoms): 6 to 9 s each on 16 vCPUs (AMD EPYC).", "r²SCAN+rVV10 relaxation of a slab in our DFT code (88 atoms): 1,274 s on 16 vCPUs (AMD EPYC).", "r²SCAN+rVV10 single point of a slab in our DFT code, 3 runs (24 to 88 atoms): 23 to 222 s each on 16 vCPUs (AMD EPYC).", "r²SCAN+rVV10 relaxation of a slab in our DFT code, 2 runs (24 to 64 atoms): 18 to 34 s each on 16 vCPUs (AMD EPYC)."]}